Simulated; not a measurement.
{"formula": "YRh6Ge3Si", "space_group": "P-6m2", "property": "plasma frequency and Fermi velocity", "method": {"name": "r²SCAN", "program": "The DFT code and BoltzTraP2 26.3.1", "known_error": "In our tests on 28 metals, its plasma frequencies missed the measured ones by 13% in the median and were mostly too high, most of all in the magnets Fe and FeSn, at 1.7 and 2.6 times the measured."}, "notes": ["BoltzTraP2 interpolated the bands from 126 irreducible k-points. The sums over the Fermi surface are at 300 K, without spin–orbit coupling. The plasma frequency is Drude's, unscreened. All electrons are taken to have one mean free path λ, which isn't calculated. Correlations that make electrons heavier are left out."], "values": {"plasma_frequency_eV": 3.19, "rms_fermi_velocity_1e5_m_per_s": 4.09, "resistivity_times_mean_free_path_1e-16_ohm_m2": 21.5, "lowest_plasma_frequency_eV": 3.09, "highest_plasma_frequency_eV": 3.37, "resistivity_times_mean_free_path_along_best_axis_1e-16_ohm_m2": 20.3, "resistivity_times_mean_free_path_along_worst_axis_1e-16_ohm_m2": 22.2}, "structure": {"cell": {"a": 7.101, "c": 3.798}, "sites": [["Y", "1a", 0, 0, 0], ["Rh", "3j", 0.5306, 0.4694, 0], ["Rh", "3k", 0.2023, 0.7977, 0.5], ["Ge", "3k", 0.8032, 0.1968, 0.5], ["Si", "1c", "1/3", "2/3", 0]], "relaxed_in": "r²SCAN", "starting_structure": "a guess, made by putting other elements into another crystal's structure, and relaxing or resizing it with learned potentials"}, "ground_state": {"method": "r²SCAN", "program": "dft", "energy_above_hull_meV_per_atom": 0, "magnetic_order": "none"}, "notes_on_the_results": {"notes": ["The plasma frequency is 3.09 eV in the ab plane and 3.37 along c, with a root mean square of 3.19. On their own k-mesh, these sums have 0.35 states per eV and atom at the Fermi level.", "The resistivity times λ is 22.2 × 10⁻¹⁶ Ω m² in the ab plane and 20.3 along c, with a harmonic mean of 21.5."]}, "run_times": {"this_property": ["r²SCAN single point with band energies (11 atoms, 396 k-points, bands at 56 k-points): 28 s on 4 vCPUs (AMD EPYC).", "r²SCAN single point with band energies, 2 runs (11 atoms, 396 k-points): 14 s (bands at 126 k-points) and 32 s (bands at 320 k-points) on 16 vCPUs (AMD EPYC).", "BoltzTraP2, band interpolation and Boltzmann transport, 2 runs (11 atoms, 6 bands): 5 s (56 irreducible k-points) and 5 s (126 irreducible k-points) on 4 vCPUs (AMD EPYC).", "Together these used 15 vCPU-minutes."]}}